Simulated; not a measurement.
{"formula": "Rh3PdSb2", "space_group": "Pmc2_1", "property": "plasma frequency and Fermi velocity", "method": {"name": "r²SCAN", "program": "The DFT code and BoltzTraP2 26.3.1", "known_error": "In our tests on 28 metals, its plasma frequencies missed the measured ones by 13% in the median and were mostly too high, most of all in the magnets Fe and FeSn, at 1.7 and 2.6 times the measured."}, "notes": ["BoltzTraP2 interpolated the bands from 192 irreducible k-points. The sums over the Fermi surface are at 300 K, without spin–orbit coupling. The plasma frequency is Drude's, unscreened. All electrons are taken to have one mean free path λ, which isn't calculated. Correlations that make electrons heavier are left out."], "values": {"plasma_frequency_eV": 2.67, "rms_fermi_velocity_1e5_m_per_s": 3.97, "resistivity_times_mean_free_path_1e-16_ohm_m2": 28.9, "lowest_plasma_frequency_eV": 2.03, "highest_plasma_frequency_eV": 3.25, "resistivity_times_mean_free_path_along_best_axis_1e-16_ohm_m2": 21.4, "resistivity_times_mean_free_path_along_worst_axis_1e-16_ohm_m2": 42.9}, "structure": {"cell": {"a": 4.145, "b": 7.951, "c": 6.012}, "sites": [["Rh", "2a", 0, 0.0619, 0], ["Rh", "2a", 0, 0.3191, 0.3826], ["Rh", "2b", 0.5, 0.1831, 0.6926], ["Pd", "2b", 0.5, 0.4419, 0.0842], ["Sb", "2a", 0, 0.3593, 0.8086], ["Sb", "2b", 0.5, 0.1333, 0.2699]], "relaxed_in": "r²SCAN", "starting_structure": "a guess, made by putting other elements into another crystal's structure, and relaxing or resizing it with learned potentials"}, "ground_state": {"method": "r²SCAN", "program": "dft", "energy_above_hull_meV_per_atom": 11, "magnetic_order": "none"}, "notes_on_the_results": {"notes": ["The plasma frequency is 3.25 eV along a, 2.58 along c and 2.03 along b, with a root mean square of 2.67. On their own k-mesh, these sums have 0.28 states per eV and atom at the Fermi level.", "The resistivity times λ is 21.4 × 10⁻¹⁶ Ω m² along a, 29.6 along c and 42.9 along b, with a harmonic mean of 28.9."]}, "run_times": {"this_property": ["r²SCAN single point with band energies, 3 runs (12 atoms, 240 k-points): from 20 s (bands at 84 k-points) to 34 s (bands at 320 k-points) on 16 vCPUs (AMD EPYC), summing to 78 s.", "BoltzTraP2, band interpolation and Boltzmann transport, 2 runs (12 atoms, 6 bands): 2 s (84 irreducible k-points) and 3 s (192 irreducible k-points) on 4 vCPUs (AMD EPYC).", "Together these used 21 vCPU-minutes."]}}